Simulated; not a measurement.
{"material": "amorphous Si₅₆Al₄₄ oxide", "family": "silicate, aluminate and oxynitride glasses", "design": {"Al": 44, "Mg": 0, "Sr": 0, "La": 0, "Y": 0, "Sc": 0, "Ta": 0, "Ti": 0, "nitrogen": 0}, "nominal_atomic_percent": {"Si": 20.14, "Al": 15.83, "O": 64.03}, "method": "One small cell of this glass, which a learned potential quenched from the melt. r²SCAN in the DFT code relaxed the atoms without spin, in a cell whose volume the potential had set, and HSE06 was run on the result. A gap lies between a cell's highest filled and lowest empty levels at Γ, so tail and defect states count. The formation energy is from the elements' crystals and O₂ and N₂ molecules, with no correction. The quench is many orders of magnitude faster than any real melt's, and the glass has no hydrogen or pores, so a deposited film may be denser or lighter. This composition may crystallise or unmix when it is really melted.", "check_against_measurements": "None of these values has been checked against measurements.", "atoms_in_the_cell": {"Al": 12, "O": 50, "Si": 16}, "shows_crystalline_order": false, "formation_energy_ev_per_atom": -2.967, "r2scan_gap_ev": 4.686, "hse06_gap_ev": 5.797, "relaxation": {"converged": true, "steps": 6, "energy_change_ev": -0.075, "largest_force_left_ev_per_angstrom": 0.058}, "structure_from_the_learned_potential": {"cubic_cell_side_angstrom": 10.253, "positions_angstrom": {"Al": [[1.809, 4.365, 1.541], [3.493, 5.163, 3.699], [2.346, 1.756, 9.953], [3.59, 4.102, 6.592], [9.075, 9.079, 6.004], [0.832, 9.408, 1.04], [0.169, 4.195, 3.781], [4.402, 2.777, 1.697], [10.03, 8.266, 8.702], [7.305, 6.58, 0.067], [2.315, 8.291, 3.718], [6.37, 4.663, 2.072]], "O": [[7.083, 0.572, 0.406], [5.995, 6.143, 9.319], [7.61, 9.899, 6.258], [4.701, 1.307, 2.486], [1.028, 6.386, 8.365], [7.068, 2.066, 5.331], [1.131, 8.182, 10.0], [1.863, 3.86, 6.259], [1.226, 1.117, 6.148], [8.953, 6.781, 9.148], [5.162, 6.88, 6.912], [6.093, 3.041, 1.063], [2.81, 3.04, 0.902], [7.572, 1.527, 2.809], [1.917, 8.826, 5.302], [1.96, 4.279, 3.344], [3.494, 7.13, 9.037], [7.239, 4.009, 3.42], [5.918, 9.094, 2.608], [0.027, 4.238, 1.887], [0.293, 9.179, 7.216], [7.912, 5.052, 0.836], [6.29, 6.442, 1.888], [9.281, 9.677, 1.596], [9.993, 4.373, 9.593], [9.132, 9.592, 9.347], [3.526, 2.264, 6.879], [4.116, 4.79, 8.044], [2.02, 5.776, 0.575], [3.936, 1.303, 9.333], [1.455, 2.331, 8.538], [5.903, 7.121, 4.351], [9.661, 5.529, 4.57], [9.582, 9.606, 4.431], [7.161, 5.423, 5.829], [9.462, 2.816, 4.22], [2.987, 6.75, 3.607], [3.014, 9.996, 7.419], [8.641, 2.56, 0.647], [1.536, 0.589, 0.616], [5.337, 0.138, 4.776], [4.571, 4.363, 2.524], [8.207, 7.803, 3.092], [4.488, 4.963, 5.267], [0.78, 8.444, 2.615], [8.883, 7.393, 6.282], [5.582, 0.807, 7.254], [9.325, 4.976, 7.133], [3.369, 9.483, 3.097], [7.365, 8.233, 0.473]], "Si": [[9.857, 5.542, 8.513], [7.288, 1.908, 1.267], [8.762, 5.852, 5.854], [4.09, 0.945, 7.791], [5.73, 6.126, 5.595], [1.672, 9.819, 6.49], [8.122, 9.6, 0.323], [6.556, 7.656, 2.943], [4.807, 10.145, 3.239], [6.438, 0.645, 5.863], [1.773, 2.401, 6.977], [4.726, 6.238, 8.376], [2.045, 6.811, 9.631], [9.445, 8.838, 3.063], [7.868, 2.634, 4.011], [9.179, 4.058, 0.687]]}}, "structure_relaxed_by_dft": {"cubic_cell_side_angstrom": 10.253, "positions_angstrom": {"Al": [[1.839, 4.375, 1.543], [3.504, 5.155, 3.712], [2.329, 1.726, 9.962], [3.557, 4.09, 6.621], [9.037, 9.081, 5.981], [0.831, 9.395, 1.049], [0.172, 4.181, 3.782], [4.408, 2.769, 1.678], [10.045, 8.32, 8.716], [7.275, 6.598, 0.085], [2.333, 8.286, 3.723], [6.365, 4.669, 2.069]], "O": [[7.105, 0.594, 0.407], [6.014, 6.113, 9.296], [7.572, 9.898, 6.242], [4.729, 1.288, 2.438], [1.11, 6.322, 8.373], [7.046, 2.075, 5.319], [1.163, 8.188, 9.98], [1.822, 3.848, 6.279], [1.204, 1.126, 6.128], [9.013, 6.83, 9.113], [5.179, 6.855, 6.909], [6.102, 3.064, 1.056], [2.814, 3.041, 0.883], [7.558, 1.534, 2.816], [1.906, 8.828, 5.295], [1.975, 4.258, 3.352], [3.542, 7.167, 9.059], [7.241, 4.021, 3.407], [5.933, 9.08, 2.654], [0.055, 4.262, 1.88], [0.268, 9.181, 7.198], [7.931, 5.093, 0.843], [6.254, 6.456, 1.856], [9.275, 9.644, 1.607], [10.002, 4.4, 9.597], [9.178, 9.65, 9.378], [3.494, 2.266, 6.9], [4.062, 4.807, 8.07], [2.079, 5.809, 0.612], [3.919, 1.276, 9.343], [1.44, 2.293, 8.543], [5.893, 7.051, 4.335], [9.68, 5.529, 4.568], [9.548, 9.592, 4.409], [7.175, 5.381, 5.838], [9.441, 2.821, 4.219], [3.001, 6.74, 3.624], [2.984, 10.018, 7.414], [8.656, 2.595, 0.694], [1.516, 0.598, 0.675], [5.297, 0.157, 4.77], [4.564, 4.363, 2.516], [8.204, 7.75, 3.088], [4.476, 4.926, 5.286], [0.781, 8.415, 2.619], [8.832, 7.396, 6.237], [5.571, 0.818, 7.256], [9.363, 5.0, 7.13], [3.365, 9.479, 3.066], [7.353, 8.261, 0.423]], "Si": [[9.902, 5.572, 8.505], [7.293, 1.928, 1.275], [8.765, 5.844, 5.849], [4.078, 0.944, 7.795], [5.743, 6.082, 5.608], [1.655, 9.83, 6.472], [8.13, 9.615, 0.322], [6.553, 7.631, 2.952], [4.802, 10.142, 3.23], [6.409, 0.656, 5.853], [1.749, 2.388, 6.984], [4.733, 6.243, 8.374], [2.082, 6.809, 9.633], [9.441, 8.8, 3.06], [7.85, 2.641, 4.011], [9.19, 4.091, 0.696]]}}, "run_times": ["a learned potential's quench at 7 K/ps in LAMMPS, 4 melts to a run, 4 runs (403 atoms): 2,840 to 6,034 s each on 4 vCPUs (AMD EPYC).", "a learned potential's quench of 6 small cells in LAMMPS (78 atoms): 339 s on 4 vCPUs (AMD EPYC).", "r²SCAN relaxation, 6 runs (78 to 83 atoms): 28 to 76 s each on 16 vCPUs (Intel Xeon).", "r²SCAN single point, 6 runs (78 to 83 atoms): 7 to 27 s each on 16 vCPUs (Intel Xeon).", "HSE06 single point, 6 runs (78 to 83 atoms): 21 to 41 s each on 16 vCPUs (Intel Xeon)."]}